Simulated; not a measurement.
{"property": "nucleation of a metal on a surface: a small cluster, flat against heaped", "metal": "Ti", "atoms": 2, "substrate": "bare TiN(111), ending in Ti", "series": ["Ti clusters on bare TiN(111), ending in Ti, by the number of atoms", "Clusters of 2 atoms on bare TiN(111), ending in Ti, by the metal", "Clusters of 2 Ti atoms, by the substrate"], "slab": "The slab was cut from the bulk crystal, with 7 atomic layers, of which 4 are Ti. The lowest 3 are held at the bulk's places. A held layer of O covers its back. Its cell has 96 atoms. This slab's lowest state is magnetic in r²SCAN+rVV10, and more weakly so in RPBE, which wasn't checked against a measurement.", "method": "Plane-wave PAW DFT, with a dipole correction, a 3×3 k-mesh and 0.15 eV of Gaussian smearing, from which the energies are extrapolated to none. PBEsol (cutoff 510 eV) chose the structures. r²SCAN+rVV10 (570 eV) and RPBE (510 eV) relaxed those again wherever they give a value, with no wider search. All are on r²SCAN+rVV10's lattice. In the DFT code each final energy had a search for lower electronic states with collinear spins, which doesn't try every magnetic order. There is no spin–orbit, zero-point or thermal term, and no vibrations were calculated. The free atom is in each method's lowest state, which needn't be the real atom's.", "search": "The learned potentials PET-MAD-S v1.6.0 and PET-OMat-S v1.0.0 (with D3) and a third one relaxed 350 random, grown and altered starts, and any that split or came within 4.3 Å of its periodic image was dropped. PBEsol at 450 eV on a 2×2 k-mesh shifted off Γ began to relax 8 of their low structures, and went on with 4, of which 1 had the full settings. A potential also chose some of the relaxations' steps, but every structure here ends on DFT's own forces (at most 0.06 eV/Å, or 0.08 in the other relaxed methods).", "definitions": "A cluster is heaped if an atom sits on top of others, or stands over 1.2 Å above one and clearly further from the slab, so an upright one counts. Any other is called flat, and can be tilted, puckered or even three-dimensional. Either may be a saddle. One under which a bond of the slab has parted counts apart, as reacted. Reactions, alloying and defects weren't searched for. But for their difference, the energies are of the lower of flat and heaped, and a positive binding is a gain.", "known_errors": "This method missed our own marks against measurements. In r²SCAN+rVV10, dimers' binding on metals had a median error of 47% (0.09 eV; always guessing the measured median gives 34%), too strong in 6 of 14, with the right sign in 10 of 11 changes over 0.1 eV. Lone atoms' binding, nearly all on metals, had a median error of 26% (0.53 eV; always guessing the measured median gives 15%), too strong in 21 of 26, with the right sign in 48 of 62 changes over 0.1 eV. Whether the flat cluster of six is the lower gave the observed wetting in 50 of 59 pairs, and wrongly said 'wets' in 9 and 'does not wet' in 0, while guessing that metals alone are wetted gets 50. No nitride, silica or passivated face was among these. A search of twice the effort from another seed, on 25 random pairs of this sort, ended over 0.1 eV lower for 8 of 129 structures and as much higher for 1 (by at most 1.2 eV, or 11% of that one's binding against free atoms). It found 6 forms that the first hadn't, and missed 3. With a denser mesh (and a metal one layer thicker) or a wider sheet, the binding per atom of 12 clusters of four against free atoms moved by at most 0.09 eV (2%). Heaped less flat moved by at most 0.11 eV (10% of its mean size), but for one case whose new search missed the lowest heap, by 2.0 eV.", "doubts": ["Some of these results are doubtful; see the notes after them."], "energies_eV": {"binding per atom, against lone adatoms": {"PBEsol": 0.23, "r²SCAN+rVV10": -0.08, "RPBE": 0.06}, "binding of the last atom, against a lone adatom": {"PBEsol": 0.47, "r²SCAN+rVV10": -0.16, "RPBE": 0.11}, "energy per atom over the bulk metal": {"PBEsol": 0.64, "r²SCAN+rVV10": 0.54, "RPBE": 0.56}, "binding per atom, against free atoms": {"PBEsol": 5.18, "r²SCAN+rVV10": 4.34, "RPBE": 4.25}}, "agreement_on_the_sign": {"binding per atom, against lone adatoms": "the methods disagree"}, "forms_not_found": {"heaped": "The potentials' search gave no heaped structure, so DFT tried none."}, "structures_in_PBEsol": {"surface_cell_ang": [[10.35, 0.0], [-5.17, 8.96]], "flat": {"shape": "a line", "raised_atoms": 0, "distances_between_neighbours_ang": [2.37], "each_atom's_nearest_in_the_slab_ang": ["Ti 2.50, Ti 2.80, Ti 2.80", "Ti 2.57, Ti 2.74, Ti 2.74"], "heights_over_the_clean_slab's_highest_atom_but_H_ang": [2.07, 2.09], "largest_move_of_a_slab_atom_but_H_ang": 0.09, "bader_charge_e": -0.16, "atoms'_Hirshfeld_moments_muB": [-0.1, -0.1], "moment_of_the_cell_muB": 3.2, "work_function_eV": 3.67, "binding_within_the_cluster_lifted_off_and_frozen_eV": 2.75, "binding_of_that_frozen_cluster_to_the_slab_eV": 7.62, "distance_to_its_periodic_image_ang": 8.0, "atoms_from_its_middle_ang": ["Ti 1.18 0.00 -0.01", "Ti -1.18 0.00 0.01"], "nearest_slab_atoms_ang": ["Ti 2.49 0.01 -2.14", "Ti -2.62 0.01 -2.12", "Ti -0.09 -1.42 -2.06", "Ti -0.09 1.43 -2.06", "N 0.78 0.01 -3.25"]}}, "lone_adatom": {"binding_against_the_free_atom_eV": {"PBEsol": 4.95, "r²SCAN+rVV10": 4.42, "RPBE": 4.2}, "in_PBEsol": {"each_atom's_nearest_in_the_slab_ang": ["Ti 2.65, Ti 2.65, Ti 2.66"], "heights_over_the_clean_slab's_highest_atom_but_H_ang": [2.03], "largest_move_of_a_slab_atom_but_H_ang": 0.06, "bader_charge_e": -0.03, "atoms'_Hirshfeld_moments_muB": [1.6], "moment_of_the_cell_muB": -2.8, "work_function_eV": 3.92}}, "free_atom's_unpaired_electrons": {"PBEsol": 4.0, "r²SCAN+rVV10": 4.0, "RPBE": 3.7}, "bulk_metal_cohesive_energy_eV": {"PBEsol": 5.82, "r²SCAN+rVV10": 4.88, "RPBE": 4.81}, "clean_slab_in_PBEsol": {"work_function_eV": 4.6}, "notes_on_the_results": {"doubts": ["The program questioned the state or energy of the lone adatom in RPBE (unconfirmed_state), the flat cluster in r²SCAN+rVV10 (unconfirmed_state) and the flat cluster in RPBE (unconfirmed_state).", "The clean slab is magnetic in PBEsol, r²SCAN+rVV10 and RPBE, which may be an artefact, and the energies there include whatever of that magnetism the metal quenches."]}, "run_times": ["relaxations with a learned potential, and not DFT, 4 runs (97 to 98 atoms): 1 to 11 s each on one shared H100.", "search for a cluster's structures on the learned potential PET-MAD-S v1.6.0, 2 runs (97 to 98 atoms): 113 to 239 s each on 8 vCPUs (Intel Xeon).", "search for a cluster's structures on the learned potential PET-OMat-S v1.0.0, 2 runs (97 to 98 atoms): 166 to 299 s each on 8 vCPUs (AMD EPYC, Intel Xeon).", "PBEsol points of a first look at a cluster, in the DFT code, 3 runs (97 to 98 atoms): 112 to 489 s each on 16 vCPUs (AMD EPYC, Intel Xeon).", "PBEsol points of a first look at a cluster (first steps chosen on PET-MAD-S v1.6.0, corrected to them), in the DFT code, 3 runs (97 to 98 atoms): 174 to 256 s each on 16 vCPUs (AMD EPYC, Intel Xeon).", "PBEsol points of a first look at a cluster (first steps chosen on PET-OMat-S v1.0.0, corrected to them), in the DFT code, 9 runs (97 to 98 atoms): 145 to 1,292 s each on 16 vCPUs (AMD EPYC, Intel Xeon).", "PBEsol points that relax a cluster (first steps chosen on PET-OMat-S v1.0.0, corrected to them), in the DFT code, 2 runs (98 atoms): 183 to 1,008 s each on 16 vCPUs (AMD EPYC, Intel Xeon).", "PBEsol points that relax a cluster, in the DFT code, 2 runs (98 atoms): 92 to 221 s each on 16 vCPUs (AMD EPYC, Intel Xeon).", "PBEsol points that relax a cluster, with the search for lower states (first steps chosen on PET-OMat-S v1.0.0, corrected to them), in the DFT code, 3 runs (97 to 98 atoms): 504 to 2,276 s each on 32 vCPUs (AMD EPYC, Intel Xeon).", "r²SCAN+rVV10 points that relax a cluster, with the search for lower states (first steps chosen on PET-OMat-S v1.0.0, corrected to them), in the DFT code, 2 runs (97 to 98 atoms): 1,390 to 7,427 s each on 32 vCPUs (AMD EPYC, AMD EPYC 9755).", "RPBE points that relax a cluster, with the search for lower states (first steps chosen on PET-OMat-S v1.0.0, corrected to them), in the DFT code, 2 runs (97 to 98 atoms): 1,151 to 1,897 s each on 32 vCPUs (AMD EPYC 9755, Intel Xeon).", "PBEsol single points of a cluster lifted off its slab, with the search for lower states, in the DFT code (2 atoms): 39 s on 8 vCPUs (AMD EPYC).", "r²SCAN+rVV10 relaxation of a clean slab (96 atoms): 1,530 s on 16 vCPUs (AMD EPYC).", "PBEsol relaxation of a clean slab, 2 runs (96 atoms): 63 to 603 s each on 16 vCPUs (AMD EPYC).", "test of whether clusters break a slab's bonds, on the learned potential PET-MAD-S v1.6.0 (100 atoms): 192 s on 4 vCPUs (AMD EPYC).", "test of whether clusters break a slab's bonds, on the learned potential PET-OMat-S v1.0.0 (100 atoms): 220 s on 4 vCPUs (AMD EPYC).", "drawing of a cluster's random starts, 14 runs (97 to 102 atoms): 2 to 5 s each on 4 vCPUs (AMD EPYC, Intel Xeon).", "RPBE relaxation of a clean slab, 2 runs (96 atoms): 60 to 536 s each on 16 vCPUs (AMD EPYC).", "PBEsol single point of a clean slab, with the search for lower states, in the DFT code (96 atoms): 667 s on 16 vCPUs (AMD EPYC).", "PBEsol states of a free atom in the DFT code (1 atoms): 69 s on 8 vCPUs (AMD EPYC).", "PBEsol relaxation of a bulk metal in the DFT code (2 atoms): 9 s on 8 vCPUs (AMD EPYC).", "r²SCAN+rVV10 single point of a clean slab, with the search for lower states, in the DFT code (96 atoms): 1,490 s on 16 vCPUs (AMD EPYC).", "r²SCAN+rVV10 states of a free atom in the DFT code (1 atoms): 54 s on 8 vCPUs (AMD EPYC).", "r²SCAN+rVV10 relaxation of a bulk metal in the DFT code (2 atoms): 18 s on 8 vCPUs (AMD EPYC).", "RPBE single point of a clean slab, with the search for lower states, in the DFT code (96 atoms): 552 s on 16 vCPUs (AMD EPYC).", "RPBE states of a free atom in the DFT code (1 atoms): 61 s on 8 vCPUs (AMD EPYC).", "RPBE relaxation of a bulk metal in the DFT code (2 atoms): 9 s on 8 vCPUs (AMD EPYC)."]}